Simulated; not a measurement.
{"material": "amorphous Si₈₅Ti₈Mg₇ oxynitride with 33% N", "family": "silicate, aluminate and oxynitride glasses", "design": {"Al": 0, "Mg": 7, "Sr": 0, "La": 0, "Y": 0, "Sc": 0, "Ta": 0, "Ti": 8, "nitrogen": 33}, "nominal_atomic_percent": {"Si": 32.0, "Ti": 3.01, "Mg": 2.63, "O": 41.78, "N": 20.58}, "method": "One small cell of this glass, which a learned potential quenched from the melt. r²SCAN in the DFT code relaxed the atoms without spin, in a cell whose volume the potential had set, and HSE06 was run on the result. A gap lies between a cell's highest filled and lowest empty levels at Γ, so tail and defect states count. The formation energy is from the elements' crystals and O₂ and N₂ molecules, with no correction. The quench is many orders of magnitude faster than any real melt's, and the glass has no hydrogen or pores, so a deposited film may be denser or lighter. This composition may crystallise, unmix or lose nitrogen when it is really melted.", "check_against_measurements": "None of these values has been checked against measurements.", "atoms_in_the_cell": {"Mg": 2, "N": 16, "O": 34, "Si": 26, "Ti": 2}, "shows_crystalline_order": false, "formation_energy_ev_per_atom": -2.242, "r2scan_gap_ev": 2.805, "hse06_gap_ev": 3.973, "relaxation": {"converged": true, "steps": 7, "energy_change_ev": -0.137, "largest_force_left_ev_per_angstrom": 0.047}, "structure_from_the_learned_potential": {"cubic_cell_side_angstrom": 10.102, "positions_angstrom": {"Mg": [[5.923, 9.589, 3.192], [9.001, 1.827, 6.186]], "N": [[0.321, 4.185, 2.523], [5.042, 3.452, 1.508], [1.656, 2.548, 0.666], [1.25, 0.409, 9.651], [0.945, 0.339, 2.394], [9.028, 1.377, 0.794], [1.282, 5.473, 4.74], [6.659, 6.163, 4.176], [6.628, 1.548, 9.66], [9.176, 7.311, 4.736], [3.888, 0.67, 9.744], [7.822, 3.596, 1.623], [5.368, 8.807, 9.978], [2.252, 0.514, 4.718], [9.903, 10.083, 5.111], [3.955, 5.316, 3.441]], "O": [[1.515, 7.972, 5.645], [4.238, 1.891, 3.55], [7.78, 7.305, 9.914], [5.689, 0.031, 7.63], [2.647, 2.663, 8.234], [5.849, 6.578, 8.248], [1.568, 9.956, 7.241], [0.677, 2.644, 4.788], [5.141, 0.026, 5.033], [7.147, 1.575, 5.865], [2.74, 8.697, 1.322], [6.27, 3.513, 4.121], [10.0, 4.85, 0.277], [3.05, 4.22, 6.041], [8.534, 6.21, 2.235], [6.625, 1.416, 2.563], [1.202, 7.704, 3.105], [7.76, 8.723, 3.397], [7.412, 9.103, 5.953], [6.86, 4.759, 6.441], [4.147, 1.955, 6.246], [8.783, 4.374, 4.705], [7.079, 4.488, 9.062], [5.443, 6.228, 0.707], [10.014, 8.39, 0.992], [4.025, 6.607, 5.442], [9.094, 1.682, 3.415], [9.013, 1.84, 8.097], [2.748, 8.348, 8.928], [4.829, 4.034, 7.931], [8.274, 9.629, 9.252], [2.53, 5.093, 0.837], [4.973, 7.961, 3.175], [0.106, 8.108, 8.598]], "Si": [[5.523, 2.676, 2.954], [8.3, 1.157, 9.333], [3.642, 9.053, 0.012], [2.491, 1.661, 9.504], [0.603, 1.183, 0.936], [1.218, 8.802, 1.936], [7.151, 4.648, 4.858], [1.228, 4.156, 1.039], [7.978, 7.011, 3.519], [3.025, 5.375, 4.916], [1.387, 9.573, 5.71], [1.362, 9.159, 8.615], [8.18, 1.983, 2.14], [0.268, 4.147, 4.214], [9.051, 4.781, 1.634], [0.568, 1.113, 3.923], [6.136, 7.263, 9.731], [9.052, 8.308, 9.757], [6.354, 0.258, 6.195], [0.747, 7.073, 4.531], [3.825, 1.083, 4.906], [4.966, 6.651, 4.051], [5.51, 0.324, 9.217], [3.675, 3.224, 7.116], [6.14, 5.02, 7.852], [8.63, 8.939, 4.902]], "Ti": [[4.209, 5.16, 1.577], [6.493, 3.347, 0.242]]}}, "structure_relaxed_by_dft": {"cubic_cell_side_angstrom": 10.102, "positions_angstrom": {"Mg": [[5.949, 9.606, 3.193], [9.062, 1.813, 6.259]], "N": [[0.292, 4.134, 2.519], [5.014, 3.466, 1.494], [1.644, 2.541, 0.641], [1.262, 0.381, 9.663], [0.948, 0.363, 2.401], [9.029, 1.377, 0.816], [1.299, 5.458, 4.697], [6.663, 6.168, 4.172], [6.64, 1.556, 9.654], [9.2, 7.312, 4.718], [3.887, 0.686, 9.709], [7.802, 3.588, 1.636], [5.35, 8.809, 9.961], [2.278, 0.515, 4.744], [9.921, 10.067, 5.115], [3.954, 5.357, 3.395]], "O": [[1.541, 7.959, 5.635], [4.21, 1.942, 3.575], [7.772, 7.305, 9.939], [5.715, 0.032, 7.63], [2.616, 2.673, 8.221], [5.863, 6.577, 8.243], [1.549, 9.932, 7.251], [0.683, 2.639, 4.797], [5.181, 0.067, 5.022], [7.207, 1.597, 5.921], [2.758, 8.725, 1.33], [6.245, 3.534, 4.118], [9.976, 4.823, 0.268], [3.071, 4.145, 5.947], [8.553, 6.203, 2.226], [6.6, 1.432, 2.56], [1.233, 7.706, 3.098], [7.757, 8.703, 3.394], [7.421, 9.114, 5.928], [6.825, 4.751, 6.434], [4.17, 1.927, 6.291], [8.772, 4.376, 4.691], [7.031, 4.445, 9.055], [5.416, 6.256, 0.707], [10.022, 8.427, 0.994], [4.045, 6.567, 5.438], [9.065, 1.667, 3.448], [9.076, 1.829, 8.146], [2.746, 8.341, 8.931], [4.778, 4.071, 7.922], [8.262, 9.63, 9.264], [2.495, 5.094, 0.859], [4.973, 8.007, 3.217], [0.082, 8.095, 8.605]], "Si": [[5.497, 2.701, 2.949], [8.322, 1.158, 9.352], [3.624, 9.084, 10.099], [2.473, 1.656, 9.488], [0.599, 1.177, 0.926], [1.236, 8.823, 1.945], [7.145, 4.657, 4.86], [1.205, 4.134, 1.024], [7.989, 7.002, 3.513], [3.041, 5.355, 4.89], [1.412, 9.566, 5.714], [1.349, 9.123, 8.625], [8.181, 1.977, 2.156], [0.256, 4.135, 4.209], [9.044, 4.761, 1.626], [0.554, 1.099, 3.935], [6.125, 7.266, 9.726], [9.046, 8.313, 9.771], [6.393, 0.287, 6.195], [0.768, 7.068, 4.519], [3.847, 1.1, 4.928], [4.981, 6.67, 4.038], [5.518, 0.333, 9.213], [3.662, 3.216, 7.111], [6.117, 5.016, 7.851], [8.638, 8.931, 4.888]], "Ti": [[4.168, 5.173, 1.554], [6.482, 3.337, 0.261]]}}, "run_times": ["a learned potential's quench at 7 K/ps in LAMMPS, 4 melts to a run, 4 runs (398 to 399 atoms): 6,511 to 6,558 s each on 4 vCPUs (Intel Xeon).", "a learned potential's quench of 6 small cells in LAMMPS (77 atoms): 282 s on 4 vCPUs (Intel Xeon).", "r²SCAN relaxation, 6 runs (77 to 80 atoms): 29 to 76 s each on 16 vCPUs (AMD EPYC, Intel Xeon).", "r²SCAN single point, 6 runs (77 to 80 atoms): 6 to 13 s each on 16 vCPUs (AMD EPYC, Intel Xeon).", "HSE06 single point, 6 runs (77 to 80 atoms): 12 to 34 s each on 16 vCPUs (AMD EPYC, Intel Xeon)."]}